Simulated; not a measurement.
{"series": "Pairs of Al on a site of Zr with a defect on a site of Zr in monoclinic ZrO2, at the charge 0", "what_changes": "the partner", "about": "These values are gathered from the members' own records, and the series may have further members that aren't given here. A pair of members is compared in the methods that have both. The methods disagree on it if two put it in opposite orders, each by more than any stated margin, and it's otherwise too close to tell if one is within that margin. Signs are counted likewise. A percentage is null where the mean size is within the margin. Agreement between methods doesn't show that they're right.", "quantities": [{"quantity": "the relaxation volume, in Å³", "methods_and_checks": ["Plane-wave PAW DFT, from supercells' stresses, with each method on its own lattice. Against measurements, and as a share of their mean size, HSE06 missed the volumes of 12 dopants in Si, Ge, GaAs and diamond by 20% on average, the pressure shifts of 16 levels in Si, Ge, GaAs and InP by 19%, and the traceless dipoles of 6 defects in Si and diamond by 26%, with every clear sign right. Most of those levels' shifts are largely the band's own. No other host was checked, and so no oxide or nitride."], "members": [{"member": "Al on a site of Zr", "HSE06": -8.8, "DD-r²SCAN": -9.1, "r²SCAN": -9.0}, {"member": "Ga on a site of Zr", "HSE06": -4.4, "DD-r²SCAN": -3.9, "r²SCAN": -3.7}, {"member": "Ta on a site of Zr", "HSE06": -9.1, "DD-r²SCAN": -8.7, "r²SCAN": -8.4}], "agreement": {"margin": 0.7, "all methods": {"on_each_member's_sign": {"agree": 3, "disagree": 0}, "on_each_pair's_order": {"agree": 2, "disagree": 0, "too_close_to_tell": 1}}, "DD-r²SCAN against HSE06": {"on_each_member's_sign": {"agree": 3, "disagree": 0}, "on_each_pair's_order": {"agree": 2, "disagree": 0, "too_close_to_tell": 1}, "mean_difference": 0.2, "mean_absolute_difference_as_percent_of_the_mean_size": 5.4, "mean_absolute_difference_in_changes_between_members_as_percent_of_their_mean_size": 17.0}, "r²SCAN against HSE06": {"on_each_member's_sign": {"agree": 3, "disagree": 0}, "on_each_pair's_order": {"agree": 2, "disagree": 0, "too_close_to_tell": 1}, "mean_difference": 0.4, "mean_absolute_difference_as_percent_of_the_mean_size": 7.2, "mean_absolute_difference_in_changes_between_members_as_percent_of_their_mean_size": 19.1}}}]}